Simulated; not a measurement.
{"material": "amorphous Al₆₃Si₃₇ oxynitride with 21% N", "family": "silicate, aluminate and oxynitride glasses", "design": {"Al": 63, "Mg": 0, "Sr": 0, "La": 0, "Y": 0, "Sc": 0, "Ta": 0, "Ti": 0, "nitrogen": 21}, "nominal_atomic_percent": {"Al": 24.95, "Si": 14.65, "O": 47.71, "N": 12.68}, "method": "One small cell of this glass, which a learned potential quenched from the melt. r²SCAN in the DFT code relaxed the atoms without spin, in a cell whose volume the potential had set, and HSE06 was run on the result. A gap lies between a cell's highest filled and lowest empty levels at Γ, so tail and defect states count. The formation energy is from the elements' crystals and O₂ and N₂ molecules, with no correction. The quench is many orders of magnitude faster than any real melt's, and the glass has no hydrogen or pores, so a deposited film may be denser or lighter. This composition may crystallise, unmix or lose nitrogen when it is really melted.", "check_against_measurements": "None of these values has been checked against measurements.", "atoms_in_the_cell": {"Al": 20, "N": 10, "O": 39, "Si": 12}, "shows_crystalline_order": false, "formation_energy_ev_per_atom": -2.615, "r2scan_gap_ev": 3.776, "hse06_gap_ev": 4.709, "relaxation": {"converged": true, "steps": 5, "energy_change_ev": -0.082, "largest_force_left_ev_per_angstrom": 0.046}, "structure_from_the_learned_potential": {"cubic_cell_side_angstrom": 9.914, "positions_angstrom": {"Al": [[2.181, 2.761, 4.131], [7.135, 7.993, 1.53], [0.553, 4.621, 9.326], [7.409, 8.67, 7.206], [4.439, 2.927, 1.866], [9.633, 7.673, 5.999], [9.882, 1.588, 3.32], [1.848, 9.19, 8.305], [2.085, 4.933, 2.001], [7.336, 9.62, 4.336], [9.318, 4.615, 7.022], [0.528, 7.701, 2.745], [9.586, 7.53, 9.359], [9.658, 4.932, 4.093], [7.361, 4.12, 9.553], [3.534, 1.267, 9.688], [5.12, 6.063, 1.155], [1.067, 2.124, 7.72], [8.698, 1.712, 6.013], [1.489, 9.74, 5.359]], "N": [[3.201, 8.094, 8.964], [7.837, 4.692, 3.901], [6.895, 2.398, 9.213], [3.293, 6.107, 1.221], [1.698, 0.977, 3.805], [5.735, 7.941, 7.565], [9.046, 7.935, 1.26], [7.747, 0.105, 0.006], [8.173, 3.432, 6.281], [5.027, 0.268, 9.376]], "O": [[0.413, 9.202, 9.434], [9.576, 1.896, 8.725], [5.003, 7.686, 4.973], [9.66, 0.915, 1.753], [3.034, 3.584, 2.808], [5.671, 7.703, 0.377], [1.733, 8.746, 2.047], [8.764, 4.931, 8.734], [0.934, 3.901, 7.714], [7.944, 4.338, 1.252], [0.458, 3.288, 3.881], [3.225, 5.296, 8.688], [0.497, 8.336, 4.435], [3.968, 3.034, 0.069], [7.874, 0.584, 7.233], [2.299, 1.049, 8.435], [8.522, 1.086, 4.371], [3.962, 9.421, 3.292], [1.166, 4.042, 0.849], [6.622, 6.419, 2.143], [2.936, 3.344, 5.557], [3.222, 9.594, 5.769], [5.583, 3.701, 5.122], [0.823, 5.908, 2.993], [1.053, 6.41, 9.324], [5.453, 4.39, 2.181], [4.638, 3.447, 7.537], [8.035, 8.473, 5.55], [7.086, 9.146, 2.746], [5.721, 1.72, 1.697], [3.021, 1.14, 1.441], [8.743, 7.632, 7.819], [6.73, 5.813, 6.164], [4.182, 5.671, 6.25], [5.714, 5.004, 9.527], [9.757, 5.826, 5.746], [0.563, 1.36, 6.208], [5.841, 0.215, 5.095], [1.022, 8.681, 6.824]], "Si": [[5.389, 6.798, 6.286], [4.283, 4.045, 6.053], [4.501, 9.256, 4.832], [7.059, 4.369, 5.38], [2.597, 0.079, 2.61], [7.036, 4.842, 2.461], [8.087, 1.336, 8.712], [6.267, 1.108, 0.306], [4.904, 8.51, 8.997], [2.743, 6.582, 9.605], [4.389, 4.214, 8.913], [9.256, 9.639, 0.785]]}}, "structure_relaxed_by_dft": {"cubic_cell_side_angstrom": 9.914, "positions_angstrom": {"Al": [[2.182, 2.736, 4.138], [7.123, 7.992, 1.542], [0.544, 4.606, 9.345], [7.411, 8.696, 7.205], [4.449, 2.912, 1.88], [9.619, 7.687, 5.983], [9.886, 1.566, 3.308], [1.847, 9.178, 8.285], [2.089, 4.907, 2.002], [7.309, 9.64, 4.322], [9.326, 4.627, 7.019], [0.542, 7.685, 2.735], [9.566, 7.51, 9.357], [9.658, 4.92, 4.094], [7.349, 4.138, 9.553], [3.53, 1.259, 9.688], [5.099, 6.071, 1.191], [1.073, 2.121, 7.728], [8.712, 1.727, 5.998], [1.5, 9.726, 5.344]], "N": [[3.202, 8.096, 8.967], [7.834, 4.707, 3.893], [6.93, 2.411, 9.227], [3.274, 6.102, 1.228], [1.706, 0.954, 3.789], [5.737, 7.96, 7.569], [9.031, 7.912, 1.25], [7.749, 0.104, 9.902], [8.188, 3.452, 6.269], [5.03, 0.272, 9.385]], "O": [[0.413, 9.186, 9.433], [9.595, 1.925, 8.759], [5.029, 7.69, 4.971], [9.656, 0.877, 1.758], [3.038, 3.557, 2.811], [5.653, 7.708, 0.385], [1.745, 8.717, 2.031], [8.77, 4.944, 8.73], [0.939, 3.904, 7.728], [7.955, 4.383, 1.24], [0.462, 3.277, 3.88], [3.211, 5.293, 8.684], [0.48, 8.33, 4.415], [3.961, 3.029, 0.077], [7.914, 0.6, 7.234], [2.302, 1.034, 8.428], [8.52, 1.092, 4.368], [3.968, 9.413, 3.29], [1.151, 4.019, 0.865], [6.592, 6.428, 2.17], [2.943, 3.357, 5.549], [3.222, 9.573, 5.77], [5.582, 3.716, 5.137], [0.809, 5.888, 2.985], [1.053, 6.405, 9.353], [5.456, 4.382, 2.184], [4.609, 3.434, 7.542], [8.018, 8.484, 5.545], [7.09, 9.173, 2.725], [5.734, 1.728, 1.7], [3.029, 1.115, 1.435], [8.737, 7.632, 7.812], [6.739, 5.829, 6.152], [4.202, 5.682, 6.278], [5.696, 5.002, 9.532], [9.751, 5.831, 5.743], [0.571, 1.378, 6.213], [5.822, 0.233, 5.09], [1.002, 8.7, 6.809]], "Si": [[5.401, 6.815, 6.291], [4.283, 4.062, 6.066], [4.502, 9.252, 4.832], [7.061, 4.386, 5.377], [2.608, 0.049, 2.593], [7.033, 4.853, 2.452], [8.116, 1.346, 8.718], [6.275, 1.123, 0.307], [4.906, 8.519, 8.993], [2.739, 6.584, 9.606], [4.379, 4.209, 8.919], [9.25, 9.618, 0.776]]}}, "run_times": ["a learned potential's quench at 7 K/ps in LAMMPS, 4 melts to a run, 4 runs (399 atoms): 5,958 to 5,985 s each on 4 vCPUs (AMD EPYC).", "a learned potential's quench of 6 small cells in LAMMPS (81 atoms): 235 s on 4 vCPUs (AMD EPYC).", "r²SCAN relaxation, 6 runs (78 to 83 atoms): 18 to 45 s each on 16 vCPUs (AMD EPYC).", "r²SCAN single point, 6 runs (78 to 83 atoms): 7 to 15 s each on 16 vCPUs (AMD EPYC, Intel Xeon).", "HSE06 single point, 6 runs (78 to 83 atoms): 12 to 22 s each on 16 vCPUs (AMD EPYC, Intel Xeon)."]}